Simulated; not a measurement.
{"formula": "Ca2NbN3", "space_group": "Cmce", "property": "phonon spectrum", "method": {"name": "harmonic phonons by finite displacements in r²SCAN", "program": "Our DFT code for the forces and phonopy 4.13 for the interpolation, with our own scripts for the force constants and sums", "known_error": "In our tests of r²SCAN, 11 of 136 crystals with a measured structure had an imaginary mode, and in 7 crystals whose lowest mode was at 20i to 73i cm⁻¹, VASP's lay within 9 cm⁻¹ of it."}, "notes": ["The force constants are from frozen waves at 6 distinct wavevectors, on a superlattice that is at least 11 Å across.", "The LO–TO splitting is from Born charges and ε∞ found by perturbation theory in our DFT code with r²SCAN.", "The zone's boundary is listed only where a wave doubles the cell.", "The dispersion's lines are in the reciprocal axes of the conventional cell, and run from Γ up to the wave that doubles the primitive cell. A point with * is interpolated, which is least sure for the lowest branches, and can make a real mode imaginary. At ζ = 0 the longitudinal modes have their shift for that direction.", "A negative frequency is an imaginary one.", "Wavevectors q are in the reciprocal axes of the conventional cell. After ≡ comes the shortest equivalent one.", "The remaining notes are on the crystal's structure and ground state.", "The gap in r²SCAN is typically 20 to 30% too narrow, by our tests."], "caution": "Some of these results are doubtful; see the notes after them.", "values": {"has_imaginary_modes": true, "most_imaginary_frequency_cm-1": -109, "most_imaginary_at": "q = (1, 0, 0) ≡ (0, 1, 0)", "highest_frequency_cm-1": 937, "optical_frequencies_at_gamma_cm-1": [-102, -95, -90, -81, -56, -31, -19, 31, 99, 109, 116, 129, 135, 140, 165, 174, 178, 183, 191, 207, 208, 213, 213, 219, 223, 226, 230, 236, 237, 239, 242, 255, 256, 265, 268, 269, 270, 271, 282, 302, 306, 310, 326, 331, 335, 349, 350, 361, 369, 371, 385, 450, 451, 465, 469, 512, 512, 682, 695, 698, 712, 719, 721, 728, 793, 818, 853, 930, 937], "frequencies_at_zone_boundary_cm-1": {"q = (1, 0, 0) ≡ (0, 1, 0)": [-109, -100, -96, -95, -79, 45, 57, 84, 90, 112, 120, 123, 132, 141, 152, 155, 164, 172, 173, 175, 185, 187, 192, 200, 209, 219, 222, 222, 223, 224, 231, 236, 238, 245, 246, 248, 255, 255, 268, 269, 271, 274, 283, 291, 295, 298, 310, 329, 341, 369, 375, 385, 385, 386, 440, 442, 458, 470, 493, 532, 686, 712, 716, 720, 720, 745, 768, 789, 845, 846, 928, 937], "q = (1, 0, 1/2) ≡ (0, 1, 1/2)": [-102, -102, -96, -96, -63, -63, 80, 80, 104, 104, 129, 129, 136, 136, 149, 149, 156, 156, 181, 181, 194, 194, 198, 198, 208, 208, 213, 213, 228, 228, 232, 232, 243, 243, 245, 245, 261, 261, 272, 272, 275, 275, 284, 284, 295, 295, 309, 309, 369, 369, 371, 371, 388, 388, 441, 441, 465, 465, 511, 511, 696, 696, 720, 720, 734, 734, 783, 783, 844, 844, 933, 933], "q = (0, 0, 1/2)": [-96, -96, -89, -89, -46, -46, -8, -8, 53, 53, 75, 75, 93, 93, 139, 139, 160, 160, 169, 169, 192, 192, 197, 197, 202, 202, 217, 217, 230, 230, 247, 247, 248, 248, 252, 252, 266, 266, 288, 288, 290, 290, 294, 294, 320, 320, 325, 325, 365, 365, 370, 370, 377, 377, 453, 453, 467, 467, 512, 512, 691, 691, 703, 703, 720, 720, 805, 805, 850, 850, 936, 936], "q = (1/2, 1/2, 1/2)": [52, 52, 60, 60, 79, 79, 106, 106, 112, 112, 113, 113, 140, 140, 157, 157, 166, 166, 189, 189, 190, 190, 196, 196, 206, 206, 222, 222, 227, 227, 230, 230, 241, 241, 244, 244, 268, 268, 272, 272, 278, 278, 290, 290, 304, 304, 309, 309, 361, 361, 365, 365, 397, 397, 410, 410, 494, 494, 497, 497, 694, 694, 713, 713, 731, 731, 765, 765, 896, 896, 900, 900], "q = (1/2, 1/2, 0)": [63, 63, 70, 70, 81, 81, 100, 100, 104, 104, 114, 114, 130, 130, 156, 156, 167, 167, 180, 180, 192, 192, 206, 206, 213, 213, 220, 220, 230, 230, 238, 238, 241, 241, 252, 252, 260, 260, 263, 263, 279, 279, 289, 289, 298, 298, 313, 313, 361, 361, 366, 366, 390, 390, 418, 418, 489, 489, 501, 501, 694, 694, 713, 713, 730, 730, 766, 766, 896, 896, 900, 900]}, "dispersion_cm-1": {"(ζ, 0, 0)": {"ζ = 0": [-95, -90, -81, -56, -31, -19, -17, 0, 0, 0, 99, 109, 116, 129, 135, 140, 158, 165, 174, 178, 183, 191, 207, 208, 213, 213, 219, 223, 226, 230, 236, 237, 239, 242, 255, 256, 265, 268, 269, 270, 271, 286, 302, 306, 310, 326, 335, 349, 350, 361, 361, 369, 371, 385, 450, 451, 465, 469, 512, 512, 682, 695, 698, 712, 719, 728, 793, 818, 833, 853, 930, 937], "ζ = 1/2*": [49, 68, 71, 72, 74, 74, 75, 104, 105, 110, 130, 134, 136, 145, 146, 150, 166, 167, 168, 177, 187, 191, 201, 208, 210, 211, 217, 223, 232, 232, 234, 236, 237, 242, 250, 254, 254, 261, 261, 274, 277, 289, 293, 295, 300, 304, 311, 313, 349, 367, 368, 371, 378, 394, 412, 419, 490, 492, 497, 502, 694, 696, 710, 722, 727, 731, 765, 765, 890, 897, 900, 903], "ζ = 1": [-109, -100, -96, -95, -79, 45, 57, 84, 90, 112, 120, 123, 132, 141, 152, 155, 164, 172, 173, 175, 185, 187, 192, 200, 209, 219, 222, 222, 223, 224, 231, 236, 238, 245, 246, 248, 255, 255, 268, 269, 271, 274, 283, 291, 295, 298, 310, 329, 341, 369, 375, 385, 385, 386, 440, 442, 458, 470, 493, 532, 686, 712, 716, 720, 720, 745, 768, 789, 845, 846, 928, 937]}, "(0, ζ, 0)": {"ζ = 0": [-102, -95, -90, -81, -56, -31, -19, 0, 0, 0, 31, 99, 109, 116, 129, 135, 143, 165, 174, 178, 183, 191, 207, 208, 213, 213, 219, 224, 226, 230, 236, 237, 239, 255, 256, 265, 268, 269, 270, 271, 282, 300, 305, 306, 310, 326, 331, 335, 349, 350, 365, 369, 371, 385, 450, 451, 465, 469, 512, 527, 682, 695, 698, 719, 721, 728, 793, 818, 823, 862, 930, 937], "ζ = 1/2*": [-104, -97, -97, -89, -74, 28, 38, 54, 67, 94, 103, 111, 116, 121, 142, 144, 148, 164, 177, 181, 185, 187, 194, 195, 209, 212, 220, 223, 230, 230, 231, 232, 244, 246, 253, 263, 263, 267, 273, 274, 276, 278, 289, 295, 302, 311, 323, 329, 345, 367, 374, 377, 379, 384, 446, 447, 461, 470, 502, 529, 684, 704, 704, 719, 721, 734, 784, 802, 833, 858, 929, 937], "ζ = 1": [-109, -100, -96, -95, -79, 45, 57, 84, 90, 112, 120, 123, 132, 141, 152, 155, 164, 172, 173, 175, 185, 187, 192, 200, 209, 219, 222, 222, 223, 224, 231, 236, 238, 245, 246, 248, 255, 255, 268, 269, 271, 274, 283, 291, 295, 298, 310, 329, 341, 369, 375, 385, 385, 386, 440, 442, 458, 470, 493, 532, 686, 712, 716, 720, 720, 745, 768, 789, 845, 846, 928, 937]}, "(0, 0, ζ)": {"ζ = 0": [-102, -95, -90, -81, -56, -31, -19, 0, 0, 0, 31, 101, 109, 116, 129, 135, 140, 165, 174, 183, 183, 191, 207, 208, 213, 213, 219, 223, 227, 230, 236, 237, 241, 242, 255, 265, 268, 269, 270, 271, 279, 282, 302, 310, 310, 326, 331, 335, 349, 361, 369, 371, 381, 385, 451, 457, 465, 469, 512, 512, 684, 695, 698, 712, 719, 721, 793, 818, 844, 853, 935, 937], "ζ = 1/4*": [-99, -95, -90, -84, -53, -38, -17, 16, 27, 45, 48, 80, 102, 124, 127, 140, 141, 165, 171, 177, 186, 193, 202, 205, 205, 207, 217, 223, 225, 230, 241, 242, 244, 246, 251, 262, 265, 268, 275, 277, 285, 289, 300, 301, 318, 322, 327, 330, 356, 363, 368, 372, 377, 383, 452, 456, 466, 468, 512, 512, 686, 696, 697, 709, 720, 721, 797, 814, 846, 852, 935, 937], "ζ = 1/2": [-96, -96, -89, -89, -46, -46, -8, -8, 53, 53, 75, 75, 93, 93, 139, 139, 160, 160, 169, 169, 192, 192, 197, 197, 202, 202, 217, 217, 230, 230, 247, 247, 248, 248, 252, 252, 266, 266, 288, 288, 290, 290, 294, 294, 320, 320, 325, 325, 365, 365, 370, 370, 377, 377, 453, 453, 467, 467, 512, 512, 691, 691, 703, 703, 720, 720, 805, 805, 850, 850, 936, 936]}}, "density_of_states": {"bin_width_cm-1": 50, "percent_of_modes": [2, 6, 9, 11, 16, 14, 4, 8, 3, 3, 2, 0, 0, 2, 6, 3, 1, 2, 3], "percent_imaginary": 4.0}, "mean_frequency_cm-1": null, "zero_point_energy_meV_per_atom": null, "vibrational_entropy_J_per_K_mol_atoms": null, "isochoric_heat_capacity_J_per_K_mol_atoms": null}, "structure": {"cell": {"a": 5.791, "b": 11.081, "c": 11.605}, "sites": [["Ca", "8f", 0, 0.0357, 0.1482], ["Ca", "8f", 0, 0.1272, 0.5797], ["Nb", "8f", 0, 0.2532, 0.3418], ["N", "8e", 0.25, 0.3243, 0.25], ["N", "8f", 0, 0.0804, 0.3628], ["N", "8f", 0, 0.1586, 0.9807]], "relaxed_in": "r²SCAN", "starting_structure": "a guess, made by putting other elements into a known structure and scaling its cell"}, "ground_state": {"method": "r²SCAN", "program": "our DFT code", "energy_above_hull_meV_per_atom": 108, "magnetic_order": "none"}, "notes_on_the_results": {"notes": ["There are imaginary modes at 4 of the 6 wavevectors that were calculated. The lowest calculated mode is 109i cm⁻¹ at the zone-boundary point q = (1, 0, 0) ≡ (0, 1, 0). It has 49% of its kinetic energy on N and 47% on Ca, and moves the atoms mostly along a. N moves furthest. So the crystal would distort at 0 K, unless zero-point motion prevents it. Heat can make such a structure stable, which harmonic phonons can't show.", "The optical frequencies at Γ are without the shift of the longitudinal modes, which takes none above the highest.", "The sums over the modes don't count as values, since they need every mode to be real. With every imaginary mode, which is 4.0% of all, taken as a real one of the same size, the sums over the zone give a mean frequency of 328 cm⁻¹, a zero-point energy of 61.0 meV per atom, and at 298 K an entropy of 23.3 and a heat capacity of 19.7 J/(K·mol of atoms). The lowest gap in the spectrum runs from 532 to 682 cm⁻¹.", "The remaining notes are on the crystal's structure and ground state.", "The crystal's relaxation moved far from the starting structure.", "The crystal lies 108 meV per atom above another structure of this formula, one from our own calculations in space group Cc."]}, "run_times": {"this_property": ["Our DFT code, r²SCAN single point, 97 runs: from 7 s (24 atoms, 64 k-points) to 75 s (48 atoms, 32 k-points) on 16 vCPUs, summing to 52 min.", "Our DFT code, r²SCAN DFPT permittivity and Born charges with their ground state (24 atoms, 48 k-points, further k-points of its own for the field's response): 48 s on 16 vCPUs (Intel Xeon).", "phonopy, phonon spectrum and thermal properties from given force constants (24 atoms): 17 s on 4 vCPUs (Intel Xeon).", "phonopy, phonon density of states from given force constants (24 atoms): 6 s on 4 vCPUs (Intel Xeon).", "phonopy, phonon dispersion from given force constants (24 atoms): 3 s on 4 vCPUs (Intel Xeon).", "Together these used 14 vCPU-hours."]}}